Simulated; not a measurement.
{"series": "Adsorption of O on bare Al₂O₃", "what_changes": "its form and face", "about": "These values are gathered from the members' own records, and the series may have further members that aren't given here. A pair of members is compared in the methods that have both. The methods disagree on it if two put it in opposite orders, each by more than any stated margin, and it's otherwise too close to tell if one is within that margin. Signs are counted likewise. A percentage is null where the mean size is within the margin. Agreement between methods doesn't show that they're right.", "quantities": [{"quantity": "adsorption energy, in eV", "methods_and_checks": ["Plane-wave PAW DFT, with one adsorbate in a periodic slab's cell. A learned potential proposed the poses, r²SCAN+rVV10 relaxed the best, and the other functionals took its lowest structure, which they relaxed again on metals and left as it was elsewhere, so another form may be lower in them. Each value is for the lowest structure found in which the adsorbate stays whole, counted from the clean slab and the free adsorbate, and is negative for binding. A member that reacted in every start, or in effect in its lowest structure, is missing. Reactions weren't searched for and no barrier was calculated, so a member with no remark on a lower product may be only metastable too. Members can also differ in their cell, as each one's coverage shows, and unlike surfaces in their slab's thickness and in how fully they're ended."], "members": [{"member": "bare α-Al₂O₃(0001)", "note": "0.7 per nm²; O bonded to the surface's Al at 1.77 Å; its class is unchecked against measurements", "r²SCAN+rVV10": -2.04, "rev-vdW-DF2": -2.38, "RPBE-D3": -2.05, "HSE06-D3": -1.78, "ωB97M-V": -1.9}, {"member": "bare α-Al₂O₃(1-102)", "note": "0.8 per nm²; O bonded to the surface's Al at 1.77 Å; its class is unchecked against measurements", "r²SCAN+rVV10": -1.79, "rev-vdW-DF2": -2.13, "RPBE-D3": -1.8, "HSE06-D3": -1.62, "ωB97M-V": -1.69}, {"member": "bare amorphous Al₂O₃", "note": "0.9 per nm²; O bonded to the surface's Al at 1.74 Å; its class is unchecked against measurements", "r²SCAN+rVV10": -2.28, "rev-vdW-DF2": -2.59, "RPBE-D3": -2.27, "HSE06-D3": -2.1, "ωB97M-V": -2.14}], "agreement": {"margin": 0.05, "all methods": {"on_each_member's_sign": {"agree": 3, "disagree": 0}, "on_each_pair's_order": {"agree": 3, "disagree": 0}}, "rev-vdW-DF2 against r²SCAN+rVV10": {"on_each_member's_sign": {"agree": 3, "disagree": 0}, "on_each_pair's_order": {"agree": 3, "disagree": 0}, "mean_difference": -0.33, "mean_absolute_difference_as_percent_of_the_mean_size": 16.2, "mean_absolute_difference_in_changes_between_members_as_percent_of_their_mean_size": 6.1}, "RPBE-D3 against r²SCAN+rVV10": {"on_each_member's_sign": {"agree": 3, "disagree": 0}, "on_each_pair's_order": {"agree": 3, "disagree": 0}, "mean_difference": -0.00333, "mean_absolute_difference_as_percent_of_the_mean_size": 0.5, "mean_absolute_difference_in_changes_between_members_as_percent_of_their_mean_size": 4.1}, "HSE06-D3 against r²SCAN+rVV10": {"on_each_member's_sign": {"agree": 3, "disagree": 0}, "on_each_pair's_order": {"agree": 3, "disagree": 0}, "mean_difference": 0.203, "mean_absolute_difference_as_percent_of_the_mean_size": 10.0, "mean_absolute_difference_in_changes_between_members_as_percent_of_their_mean_size": 18.4}, "ωB97M-V against r²SCAN+rVV10": {"on_each_member's_sign": {"agree": 3, "disagree": 0}, "on_each_pair's_order": {"agree": 3, "disagree": 0}, "mean_difference": 0.127, "mean_absolute_difference_as_percent_of_the_mean_size": 6.2, "mean_absolute_difference_in_changes_between_members_as_percent_of_their_mean_size": 8.2}}}]}